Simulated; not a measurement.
{"material": "P4₂/mnm GeO₂(110) on I4/mmm Ba₂HfS₄(110)", "family": "junctions of semiconductors and insulators", "design": {"substrate": "Ba2HfS4", "film": "GeO2", "fit": 1}, "method": "One abrupt interface between two stoichiometric slabs in vacuum, at 0 K, with the film strained to the substrate. Indices are on the axes of each space group's standard setting. Each crystal was relaxed beforehand in r²SCAN+rVV10 in VASP. The learned potential PET-MAD ranked its faces and endings, and with D3 chose the arrangement, and but for magnetic metals and some other magnets set the film's thinning and inner displacements and each slab's far face, which DFT holds as they are. r²SCAN+rVV10 in our DFT code (PAW, 480 eV, dipole correction) relaxed up to 6 Å on each side of the interface, and the same atoms of each slab alone, for up to three pairs of endings. The values are those of the pair with the highest work of separation less the cost of its two cuts, which is the potential's less what the bare slabs gain in DFT. Band edges are those of the unstrained bulk crystals in HSE06, plus any spin–orbit shift from r²SCAN in VASP, lined up by the atoms' potentials in each slab's middle, and followed to the interface along any field there.", "check_against_measurements": {"summary": "The valence offsets were compared with published measurements on 103 pairs, whatever face was measured, and the conduction offsets on 40, many of them derived from measured gaps. They were 0.91 and 0.93 eV off (root mean square). Half of the valence offsets were within 0.38 eV, but 19 missed by over 1 eV, and the worst by 3.9 eV. Sorted afterwards, those with a face that is said to be made neutral by a partly filled plane, or with a warning of a field, did no better than predicting no change, and those with a gap of over 6 eV were about 1.2 eV off. The work and the dipole are unchecked. About a fifth of the library was added after this comparison: most of its magnets, ordered alloys and semimetals, every crystal of over 24 atoms, and those with Pr, Nd or a noble gas.", "properties": {"valence offset": {"bar": "missed, with a mean error in a change of 0.92 eV, against a bar of 0.35 and 1.76 for predicting no change", "least_change_taken_as_resolved": "0.95 eV"}, "conduction offset": {"bar": "missed, with a mean error in a change of 0.70 eV, against a bar of 0.35 and 1.42 for predicting no change", "least_change_taken_as_resolved": "0.95 eV"}}}, "known_limit": "Our DFT code often warns that a k-mesh, which is shifted off Γ, lacks the crystal's symmetry. For 107 bulk crystals with that warning, the HSE06 gaps were within 0.1 eV of VASP's. Its effect on the slabs is untested.", "warnings": ["Nothing tests how far the two crystals would react in time, or whether this interface could be grown. Other faces, endings or oxygen contents can give very different values."], "caution": "Some of these results are doubtful; see the notes after them.", "substrate": {"formula": "Ba2HfS4", "space_group": "I4/mmm", "lattice_lengths_A": [4.922, 4.922, 15.737], "face": "(110)", "cells_in_the_ending": 1, "outer_planes_before_relaxing": "S, Ba₂HfS₂ at 1.7 Å (the cut goes through a plane of S₂, and leaves it partly filled, with S)", "on_the_relaxed_bare_face": "each element's outermost atom lies at a depth of 0.0 Å for S, 1.5 Å for Hf and 1.7 Å for Ba", "hse06_gap_eV": 1.62, "r2scan_rvv10_gap_without_spin_orbit_coupling_eV": 1.15, "spin_orbit_coupling_included": true, "bare_ionisation_energy_eV": 6.26, "bare_electron_affinity_eV": 4.63}, "film": {"formula": "GeO2", "space_group": "P4_2/mnm", "lattice_lengths_A": [4.4, 4.4, 2.875], "face": "(110)", "cells_in_the_ending": 1, "outer_planes_before_relaxing": "O, Ge₂O₂ at 1.2 Å, O at 2.4 Å", "on_the_relaxed_bare_face": "each element's outermost atom lies at a depth of 0.0 Å for O and 1.1 Å for Ge", "note": "The lattice lengths are the unstrained crystal's, and the bare levels the strained film's.", "hse06_gap_eV": 3.75, "r2scan_rvv10_gap_without_spin_orbit_coupling_eV": 2.51, "spin_orbit_coupling_included": true, "bare_ionisation_energy_eV": 9.32, "bare_electron_affinity_eV": 5.57}, "fit": "3 cells of GeO₂(110) on 1 of Ba₂HfS₄(110), with [1-1-1] along [1-10], in 54.8 Å² and 157 atoms; the film is strained by +2.4% and −0.3% in the plane and +0.2% along its normal", "values": {"valence_offset_eV": -2.71, "conduction_offset_eV": -0.58, "work_of_separation_J_per_m2": 1.06, "shortest_distance_across_A": 2.23, "interface_dipole_eV": 0.36, "alignment": "staggered (type II), with the lower conduction edge in GeO₂ and the higher valence edge in Ba₂HfS₄"}, "standard_errors": {}, "definitions": {"valence_offset_eV": "The film's valence edge less the substrate's.", "conduction_offset_eV": "The film's conduction edge less the substrate's.", "work_of_separation_J_per_m2": "The energy to part the interface into two relaxed slabs, with the film still strained.", "shortest_distance_across_A": "The shortest distance between an atom of the substrate and one of the film.", "interface_dipole_eV": "How far joining raises the film's levels against the substrate's, from where a common vacuum level puts them."}, "search": ["the learned potential PET-MAD, with D3's dispersion, relaxed 32 placings, and has a work of separation of 1.10 J/m² for this one", "Ba₂HfS₄ ends, before relaxing and in one cell of its face, in S, Ba₂HfS₂ at 1.7 Å (the cut goes through a plane of S₂, and leaves it partly filled, with S)", "GeO₂ ends, before relaxing and in one cell of its face, in O, Ge₂O₂ at 1.2 Å, O at 2.4 Å"], "other_endings": [], "bonding": "shortest distance across 2.23 Å (O–Hf, the film's atom first); contacts within 1.17 times their covalent radii and 0.7 Å of both atoms' shortest: O–Hf 1.8 per nm² at 2.23 Å, Ge–S 1.8 per nm² at 2.24 Å, O–Ba 3.7 per nm² at 2.84–2.86 Å", "structure": {"cell_A": [[6.961, 0.0, 0.0], [-3.48, 7.869, 0.0], [0.0, 0.0, 56.0]], "symbols": "S Ba Ba Hf S S S S Ba Ba Hf S S S S Ba Ba Hf S S S S Ba Ba Hf S S S S Ba Ba Hf S S S S Ba Ba Hf S S S S Ba Ba Hf S S S O Ge Ge O O O O Ge Ge O O O O Ge Ge O O O O Ge Ge O O O O Ge Ge O O O O Ge Ge O O O O Ge Ge O O O O Ge Ge O O O O Ge Ge O O O O Ge Ge O O O O Ge Ge O O O O Ge Ge O O O O Ge Ge O O O O Ge Ge O O O O Ge Ge O O O O Ge Ge O O O O Ge Ge O O O O Ge Ge O O O", "substrate_atoms": 49, "positions_from_the_learned_potential_A": [[4.84, 0.0, 6.65], [0.12, 5.54, 8.39], [3.6, 2.33, 8.38], [3.22, 7.86, 8.11], [0.21, 2.45, 8.19], [3.69, 5.41, 8.18], [-1.57, 7.87, 9.7], [1.93, 7.86, 10.1], [3.56, 5.64, 11.69], [0.07, 2.22, 11.68], [-0.05, 7.86, 11.61], [3.5, 2.57, 11.66], [0.01, 5.29, 11.67], [5.22, 0.0, 13.38], [1.74, 0.0, 13.38], [-0.0, 5.63, 15.12], [3.48, 2.24, 15.12], [0.0, 0.0, 15.12], [0.0, 2.56, 15.12], [3.48, 5.31, 15.12], [1.74, 0.0, 16.86], [5.22, 0.0, 16.86], [3.48, 5.63, 18.6], [0.0, 2.24, 18.6], [3.48, 0.0, 18.6], [3.48, 2.56, 18.6], [0.0, 5.31, 18.6], [5.22, 0.0, 20.34], [1.74, 0.0, 20.34], [-0.0, 5.63, 22.08], [3.48, 2.24, 22.08], [0.0, 0.0, 22.08], [0.0, 2.56, 22.08], [3.48, 5.31, 22.08], [1.74, 0.0, 23.82], [5.22, 0.0, 23.82], [3.5, 5.71, 25.56], [0.03, 2.23, 25.4], [0.02, 7.82, 25.67], [3.41, 2.59, 25.43], [-0.03, 5.32, 25.46], [5.39, 0.07, 27.18], [-1.56, 7.79, 27.55], [-0.06, 5.46, 29.04], [3.5, 2.51, 28.53], [0.02, 0.2, 29.26], [0.14, 2.54, 28.47], [3.4, 5.51, 29.0], [4.68, 0.14, 30.19], [1.34, 7.67, 49.35], [0.76, 1.11, 47.98], [4.24, 1.11, 48.27], [6.07, 1.94, 48.26], [1.24, 2.91, 48.26], [1.34, 7.67, 46.92], [0.76, 1.11, 46.17], [1.34, 7.67, 45.04], [0.18, 2.42, 44.94], [1.94, 3.23, 44.99], [5.37, 1.63, 44.98], [0.76, 1.12, 43.78], [1.34, 7.67, 43.08], [0.76, 1.11, 41.87], [4.24, 1.11, 41.87], [6.02, 1.92, 41.87], [1.3, 2.93, 41.87], [1.34, 7.67, 40.66], [0.76, 1.11, 39.96], [1.34, 7.67, 38.75], [0.18, 2.43, 38.75], [1.96, 3.23, 38.75], [5.36, 1.62, 38.75], [0.76, 1.12, 37.55], [1.34, 7.67, 36.84], [0.75, 1.12, 35.62], [4.24, 1.09, 35.66], [6.01, 1.91, 35.61], [1.3, 2.92, 35.63], [1.33, 7.66, 34.38], [0.75, 1.13, 33.64], [1.35, 7.69, 32.43], [0.14, 2.43, 32.39], [2.02, 3.23, 32.29], [5.33, 1.69, 32.55], [0.7, 0.98, 31.17], [3.66, 2.42, 49.35], [-0.4, 3.73, 47.98], [3.08, 3.74, 48.27], [4.91, 4.57, 48.26], [0.08, 5.53, 48.26], [3.66, 2.42, 46.92], [-0.4, 3.74, 46.17], [3.66, 2.42, 45.04], [-0.98, 5.05, 44.94], [0.78, 5.85, 44.99], [4.21, 4.25, 44.98], [-0.4, 3.74, 43.78], [3.66, 2.43, 43.08], [-0.4, 3.74, 41.87], [3.08, 3.74, 41.87], [4.86, 4.54, 41.87], [0.14, 5.56, 41.87], [3.66, 2.43, 40.66], [-0.4, 3.74, 39.96], [3.66, 2.43, 38.75], [-0.98, 5.05, 38.75], [0.8, 5.85, 38.75], [4.2, 4.25, 38.75], [-0.4, 3.74, 37.55], [3.66, 2.43, 36.84], [-0.4, 3.74, 35.63], [3.08, 3.74, 35.72], [4.85, 4.54, 35.63], [0.15, 5.56, 35.64], [3.64, 2.45, 34.5], [-0.36, 3.75, 33.72], [3.65, 2.43, 32.73], [-0.95, 5.04, 32.47], [0.89, 5.82, 32.38], [4.17, 4.22, 32.41], [-0.42, 3.76, 31.27], [2.5, 5.05, 49.35], [-1.56, 6.36, 47.98], [1.92, 6.36, 48.27], [3.75, 7.19, 48.26], [2.4, 0.28, 48.26], [2.5, 5.05, 46.92], [-1.56, 6.36, 46.17], [2.5, 5.05, 45.04], [-2.14, 7.67, 44.94], [3.1, 0.6, 44.99], [3.05, 6.87, 44.98], [-1.56, 6.36, 43.78], [2.5, 5.05, 43.08], [-1.56, 6.36, 41.87], [1.92, 6.36, 41.87], [3.7, 7.16, 41.87], [2.46, 0.31, 41.87], [2.5, 5.05, 40.66], [-1.56, 6.36, 39.96], [2.5, 5.05, 38.75], [-2.14, 7.67, 38.75], [3.12, 0.61, 38.75], [3.04, 6.87, 38.75], [-1.56, 6.36, 37.55], [2.5, 5.05, 36.84], [-1.56, 6.36, 35.64], [1.91, 6.37, 35.65], [3.69, 7.17, 35.6], [2.46, 0.32, 35.61], [2.49, 5.01, 34.46], [-1.53, 6.34, 33.73], [2.53, 5.05, 32.66], [-2.11, 7.64, 32.46], [3.11, 0.68, 32.53], [3.07, 6.81, 32.45], [-1.46, 6.38, 31.31]], "relaxed_positions_A": [[4.84, 0.0, 6.65], [0.12, 5.54, 8.39], [3.6, 2.33, 8.38], [3.22, 7.86, 8.11], [0.21, 2.45, 8.19], [3.69, 5.41, 8.18], [-1.57, 7.87, 9.7], [1.93, 7.86, 10.1], [3.56, 5.64, 11.69], [0.07, 2.22, 11.68], [-0.05, 7.86, 11.61], [3.5, 2.57, 11.66], [0.01, 5.29, 11.67], [5.22, 0.0, 13.38], [1.74, 0.0, 13.38], [0.0, 5.63, 15.12], [3.48, 2.24, 15.12], [0.0, 0.0, 15.12], [0.0, 2.56, 15.12], [3.48, 5.31, 15.12], [1.74, 0.0, 16.86], [5.22, 0.0, 16.86], [3.48, 5.63, 18.6], [0.0, 2.24, 18.6], [3.48, 0.0, 18.6], [3.48, 2.56, 18.6], [0.0, 5.31, 18.6], [5.22, 0.0, 20.34], [1.74, 0.0, 20.34], [0.0, 5.63, 22.08], [3.48, 2.24, 22.08], [0.0, 0.0, 22.08], [0.0, 2.56, 22.08], [3.48, 5.31, 22.08], [1.74, 0.0, 23.82], [5.22, 0.0, 23.82], [3.48, 5.69, 25.51], [0.02, 2.23, 25.39], [0.02, 7.82, 25.63], [3.42, 2.58, 25.46], [-0.02, 5.31, 25.49], [5.36, 0.04, 27.21], [-1.61, 7.78, 27.52], [-0.05, 5.5, 29.0], [3.45, 2.51, 28.54], [-0.01, 0.23, 29.2], [0.13, 2.56, 28.48], [3.36, 5.5, 29.17], [4.67, 0.17, 30.2], [1.36, 7.7, 49.33], [0.78, 1.15, 47.96], [4.26, 1.15, 48.25], [6.09, 1.98, 48.24], [1.26, 2.94, 48.24], [1.36, 7.7, 46.9], [0.78, 1.15, 46.16], [1.36, 7.7, 45.02], [0.2, 2.46, 44.92], [1.96, 3.26, 44.97], [5.39, 1.66, 44.97], [0.78, 1.15, 43.77], [1.36, 7.71, 43.06], [0.78, 1.15, 41.85], [4.26, 1.15, 41.85], [6.04, 1.95, 41.86], [1.32, 2.97, 41.85], [1.36, 7.71, 40.65], [0.78, 1.15, 39.94], [1.36, 7.7, 38.74], [0.2, 2.46, 38.74], [1.98, 3.26, 38.74], [5.38, 1.66, 38.73], [0.78, 1.15, 37.53], [1.36, 7.71, 36.82], [0.77, 1.15, 35.57], [4.27, 1.13, 35.63], [6.03, 1.95, 35.6], [1.33, 2.96, 35.63], [1.35, 7.7, 34.38], [0.78, 1.16, 33.63], [1.37, 7.72, 32.4], [0.16, 2.45, 32.35], [2.04, 3.26, 32.28], [5.35, 1.72, 32.54], [0.7, 1.01, 31.17], [3.68, 2.46, 49.33], [-0.38, 3.77, 47.96], [3.1, 3.77, 48.25], [4.93, 4.6, 48.24], [0.1, 5.56, 48.24], [3.68, 2.46, 46.9], [-0.38, 3.77, 46.16], [3.68, 2.46, 45.02], [-0.96, 5.08, 44.92], [0.8, 5.88, 44.97], [4.23, 4.28, 44.97], [-0.38, 3.77, 43.77], [3.68, 2.46, 43.06], [-0.38, 3.77, 41.85], [3.1, 3.77, 41.85], [4.88, 4.58, 41.86], [0.16, 5.59, 41.85], [3.68, 2.46, 40.65], [-0.38, 3.77, 39.94], [3.68, 2.46, 38.74], [-0.96, 5.08, 38.74], [0.82, 5.89, 38.74], [4.22, 4.28, 38.73], [-0.38, 3.77, 37.53], [3.68, 2.46, 36.82], [-0.37, 3.77, 35.59], [3.1, 3.78, 35.69], [4.88, 4.58, 35.63], [0.17, 5.59, 35.64], [3.66, 2.49, 34.48], [-0.33, 3.78, 33.71], [3.68, 2.47, 32.69], [-0.91, 5.08, 32.45], [0.91, 5.86, 32.4], [4.2, 4.26, 32.43], [-0.38, 3.79, 31.27], [2.52, 5.08, 49.33], [-1.54, 6.39, 47.96], [1.94, 6.39, 48.25], [3.77, 7.22, 48.24], [2.42, 0.32, 48.24], [2.52, 5.08, 46.9], [-1.54, 6.39, 46.16], [2.52, 5.08, 45.02], [-2.12, 7.7, 44.92], [3.12, 0.64, 44.97], [3.07, 6.9, 44.97], [-1.54, 6.39, 43.77], [2.52, 5.08, 43.06], [-1.54, 6.39, 41.85], [1.94, 6.39, 41.85], [3.72, 7.2, 41.86], [2.48, 0.35, 41.85], [2.52, 5.08, 40.65], [-1.54, 6.39, 39.94], [2.52, 5.08, 38.74], [-2.12, 7.71, 38.74], [3.14, 0.64, 38.74], [3.06, 6.9, 38.73], [-1.54, 6.39, 37.53], [2.52, 5.08, 36.82], [-1.54, 6.4, 35.6], [1.93, 6.4, 35.61], [3.71, 7.2, 35.6], [2.48, 0.36, 35.61], [2.52, 5.05, 34.43], [-1.51, 6.37, 33.73], [2.56, 5.09, 32.59], [-2.08, 7.67, 32.44], [3.12, 0.72, 32.54], [3.09, 6.86, 32.46], [-1.43, 6.41, 31.31]], "largest_force_eV_per_A": 0.229}, "notes_on_the_results": {"warnings": ["Ba₂HfS₄'s bare levels, and so the dipole, are those of its partly filled plane, and may be far from a real surface's. So may the line-up, where the crystals hardly bond."]}, "run_times": ["structure search with the learned potential PET-MAD and D3 (157 atoms): 434 s on 16 vCPUs (AMD EPYC).", "r²SCAN+rVV10 potentials and edges of a bulk crystal in our DFT code, 2 runs (6 to 7 atoms): 4 to 10 s each on 16 vCPUs (AMD EPYC).", "HSE06 band edges of a bulk crystal in our DFT code, 2 runs (6 to 7 atoms): 5 to 9 s each on 16 vCPUs (AMD EPYC).", "r²SCAN+rVV10 relaxation of a slab in our DFT code, 3 runs (49 to 157 atoms): 85 to 2,660 s each on 16 vCPUs (Intel Xeon).", "r²SCAN+rVV10 single point of a slab in our DFT code, 3 runs (49 to 157 atoms): 78 to 674 s each on 16 vCPUs (Intel Xeon)."]}